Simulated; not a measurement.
{"property": "cleavage with guests", "host": "NiAl", "host_structure": "B2", "plane": "(1 1 0)", "guest": "Ir on Ni sites", "coverage": "2.16 per nm², which is 1 in 4 of the plane's own cells", "series": ["The cleavage of B2 NiAl on (1 1 0), with guests on Ni sites, 1 in 4 cells", "The cleavage of B2 NiAl on (1 1 0), with Ir on Ni sites"], "definition": "The guests lie in an ordered sheet at the cut. The work of separation is the energy to part the crystal at a cut, per unit area, and so is the sum of the two new faces' energies. The rigid one moves the two sides apart with no atom relaxed, and the traction is its slope with the opening. The relaxed work's change for each guest is the guest's energy on the new face less that in the crystal, which is the segregation energy in Rice and Wang's theory of embrittlement. A negative one weakens the crystal. The number of guests is fixed, as in a fast fracture, and every cell is neutral. The relaxed work takes them from their lowest form in the crystal to their lowest on a face, and the rigid one parts the crystal as it has relaxed around them. The rigid values are those of one cut. The cut one layer further along, or one that leaves the guests on the other half, can be weaker. Other defects of the same atoms in the crystal, such as an interstitial guest beside a vacancy, weren't searched, and may be lower. The z axis is the plane's normal, so a slab's upper face is (1 1 0).", "method": "r²SCAN in VASP 6.6.1 (a patched build), on 56 sites that are 14.2 Å thick, in a cell of 7.01 × 7.01 Å at 71°, with about 12.5 Å of vacuum once they're apart. The learned potential PET-MAD ranked the plane's cuts, of which r²SCAN's lowest was taken, and searched the clean faces for a reconstruction in this cell. It then relaxed the guest from the faces' outermost Ni sites, and from each sort of Ni site in the crystal, in 22 relaxations. r²SCAN relaxed the lowest forms, and every value and structure here is DFT's. In the crystal the plane's lattice and the cell's lean were held, and its height relaxed on the coarser mesh, so the traction at no opening isn't quite zero. Moments were tried with the guest in the crystal and on a face. In the guest's relaxations, the host's own atoms were given moments only on a face whose clean form has some. Proposed forms in which a layer peels off were left out, since in a metastable crystal they begin another phase. So were clean faces on which the search's heat or hard shakes had put an atom on another element's site, or sunk one metal below another, which takes diffusion. The slab's middle, with 8 of its atoms, was held as in the crystal. The rest was relaxed on 15 k-points, and the energy is on 36 k-points, with Methfessel–Paxton smearing of 0.2 eV and, where its faces differ, a dipole correction. A relaxation had that only if the slab has a gap and its two vacuum levels differ by over 1 eV. The closed cell has the same points in the plane, and its cut was opened by lengthening its third vector, with fewer points along that as it opens, which can move the curve's tail by up to 3% of the work. All values are from plane waves to 600 eV and the PAW datasets Ni_sv_GW, Al and Ir_sv_GW. Stresses were corrected for the basis's Pulay stress. Moments, parallel on each face, were tried on any d elements among the atoms that lose bonds. A magnetic state is given if it's over 4 meV lower, so where moments are just setting in, a traction can be too high by a few per cent of the peak. PBEsol, RPBE and r²SCAN+rVV10 repeated the key energies, and the traction at r²SCAN's peak, as single points on its structures, strained to their own lattices, but for r²SCAN+rVV10, which is on r²SCAN's. The other functionals had the starting moments of r²SCAN's magnetic states, and tried no others. Bader's charges are from critic2. Neighbours are listed out to 3.02 Å, or to 1.22 times the nearest one's distance if that is more, and gaps are those on the k-mesh. There is no spin–orbit coupling, zero-point motion or temperature.", "known_errors": "Values of this sort haven't been checked against measurements. In a few tests, a finer k-mesh, a thicker slab or single points in a second code, our DFT code, moved a guest's change in the relaxed work by about 0.01 eV, or under 1% of its cell's work. A harder search of 9 random cases moved none by over 0.01 eV. Those forms are included, but a face, or a guest on a site, may have a lower one too. The changes in the rigid work and the traction depend far more on the guest's form, and on how it lies to the cut: with N in AlN, two equally low forms give the first as 0.0 and −1.0 eV. ", "doubts": ["Some of these results are doubtful; see the notes after them."], "change_in_the_relaxed_work_eV_per_guest": {"r2SCAN": -0.18, "PBEsol": -0.14, "RPBE": -0.15, "r2SCAN+rVV10": -0.14}, "agreement_on_that_change": "The methods agree on the sign. They span 0.04 eV, or 26% of their mean size.", "change_in_the_relaxed_work_percent": {"r2SCAN": -1.8, "PBEsol": -1.3, "RPBE": -1.7, "r2SCAN+rVV10": -1.2}, "change_in_the_rigid_work_eV_per_guest": {"r2SCAN": -0.07, "PBEsol": -0.02, "RPBE": -0.02, "r2SCAN+rVV10": -0.03}, "change_in_the_peak_traction_percent": {"r2SCAN": 0.2, "PBEsol": 0.0, "RPBE": 0.3, "r2SCAN+rVV10": 2.5}, "agreement_on_the_traction's_change": "A method is within 1.5 percentage points of zero, so the sign is unsure. The methods span 2.5 percentage points, or 333% of their mean size.", "relaxed_work_of_separation_J_per_m2": {"with_guests": {"r2SCAN": 3.49, "PBEsol": 3.58, "RPBE": 2.83, "r2SCAN+rVV10": 3.98}, "clean": {"r2SCAN": 3.55, "PBEsol": 3.62, "RPBE": 2.88, "r2SCAN+rVV10": 4.03}}, "peak_traction_GPa": {"with_guests": {"r2SCAN": 28.0, "PBEsol": 27.0, "RPBE": 22.9, "r2SCAN+rVV10": 29.7}, "clean": {"r2SCAN": 28.0, "PBEsol": 27.0, "RPBE": 22.9, "r2SCAN+rVV10": 29.0}}, "cut": {"bonds_broken_in_the_cell": "16 Ni–Al of 2.48 Å, 8 Ni–Ni of 2.86 Å, 8 Al–Al of 2.86 Å", "outermost_atoms": "4 Ni + 4 Al on both faces", "gap_between_its_atomic_planes_ang": 2.02}, "perfect_crystal_r2SCAN": {"space_group": "Pm-3m (221)", "conventional_cell_to_which_the_indices_refer": {"a_ang": 2.86}, "atoms": [{"element": "Ni", "neighbours_ang": "8 Al at 2.477, 6 Ni at 2.860", "bader_charge_e": -1.86}, {"element": "Al", "neighbours_ang": "8 Ni at 2.477, 6 Al at 2.860", "bader_charge_e": 1.86}]}, "guest_in_the_crystal_r2SCAN": {"distance_from_the_cut's_middle_ang": 1.02, "neighbours_ang": "8 Al at 2.532, 2 Ni at 2.821, 4 Ni at 2.858", "bader_charge_e": -3.33, "expansion_along_the_normal_ang": 0.05, "starts_on_the_coarser_mesh": [{"start": "one of the search's", "ended": "as the one given"}], "structure": {"cell_ang": [[5.721, -4.045, 0.0], [5.721, 4.045, 0.0], [0.0, -2.023, 14.204]], "atoms_ang": ["Ni 0.000 2.017 1.010", "Al -1.453 0.001 1.062", "Ni 0.000 4.046 3.039", "Al -1.426 2.025 3.050", "Ni 0.000 6.076 5.081", "Al -1.423 4.042 5.074", "Ni 0.000 8.083 7.094", "Al -1.435 6.069 7.096", "Ni 0.000 10.112 9.136", "Al -1.428 8.096 9.124", "Ni 0.000 12.141 11.165", "Al -1.428 10.112 11.158", "Al -1.455 12.089 13.191", "Ni 2.859 2.024 1.030", "Al 1.453 0.001 1.062", "Ni 2.857 4.042 3.059", "Al 1.426 2.025 3.050", "Ni 2.862 6.065 5.075", "Al 1.423 4.042 5.074", "Ni 2.862 8.093 7.100", "Al 1.435 6.069 7.096", "Ni 2.857 10.116 9.116", "Al 1.428 8.096 9.124", "Ni 2.859 12.134 11.145", "Al 1.428 10.112 11.158", "Ni 2.821 14.158 13.190", "Al 1.455 12.089 13.191", "Ni 5.721 2.033 1.015", "Al 4.293 0.001 1.017", "Ni 5.721 4.040 3.068", "Al 4.293 2.017 3.051", "Ni 5.721 6.055 5.077", "Al 4.285 4.044 5.079", "Ni 5.721 8.104 7.098", "Al 4.298 6.071 7.101", "Ni 5.721 10.118 9.107", "Al 4.295 8.089 9.125", "Ni 5.721 12.126 11.160", "Al 4.268 10.112 11.113", "Ni 5.721 14.158 13.190", "Al 4.265 12.182 13.188", "Ni 8.582 2.024 1.030", "Al 7.149 0.001 1.017", "Ni 8.585 4.042 3.059", "Al 7.149 2.017 3.051", "Ni 8.579 6.065 5.075", "Al 7.156 4.044 5.079", "Ni 8.579 8.093 7.100", "Al 7.144 6.071 7.101", "Ni 8.585 10.116 9.116", "Al 7.147 8.089 9.125", "Ni 8.582 12.134 11.145", "Al 7.174 10.112 11.113", "Ni 8.620 14.158 13.190", "Al 7.176 12.182 13.188", "Ir 0.000 14.158 13.190"]}}, "guest_on_a_face_r2SCAN": {"face": "upper", "height_over_the_host's_outermost_atom_ang": -0.15, "neighbours_ang": "2 Al at 2.456, 4 Al at 2.516, 2 Ni at 2.855, 2 Ni at 2.868", "bader_charge_e": -3.03, "work_function_eV": {"upper_face": 4.88, "lower_face": 4.86}, "starts_on_the_coarser_mesh": [{"start": "one of the search's", "ended": "as the one given"}], "structure": {"cell_ang": [[5.721, -4.045, 0.0], [5.721, 4.045, 0.0], [0.0, 0.0, 24.6]], "atoms_ang": ["Ni 0.000 2.023 6.359", "Al -1.430 -0.001 6.174", "Ni 0.000 4.047 8.296", "Al -1.429 2.023 8.262", "Ni 0.000 6.068 10.268", "Al -1.429 4.045 10.302", "Ni 0.000 8.091 12.318", "Al -1.430 6.068 12.318", "Ni 0.000 10.114 14.381", "Al -1.429 8.095 14.339", "Ni 0.000 12.113 16.349", "Al -1.439 10.114 16.384", "Al -1.444 12.104 18.512", "Ni 2.856 2.023 6.359", "Al 1.430 -0.001 6.174", "Ni 2.860 4.046 8.297", "Al 1.429 2.023 8.262", "Ni 2.857 6.068 10.273", "Al 1.429 4.045 10.302", "Ni 2.860 8.091 12.318", "Al 1.430 6.068 12.318", "Ni 2.870 10.114 14.365", "Al 1.429 8.095 14.339", "Ni 2.860 12.136 16.355", "Al 1.439 10.114 16.384", "Ni 2.854 14.159 18.301", "Al 1.444 12.104 18.512", "Ni 5.721 2.023 6.357", "Al 4.291 0.001 6.174", "Ni 5.721 4.044 8.296", "Al 4.290 2.023 8.258", "Ni 5.721 6.068 10.275", "Al 4.291 4.046 10.302", "Ni 5.721 8.091 12.318", "Al 4.291 6.068 12.318", "Ni 5.721 10.114 14.352", "Al 4.292 8.087 14.339", "Ni 5.721 12.160 16.349", "Al 4.292 10.114 16.361", "Ni 5.721 14.159 18.284", "Al 4.277 12.168 18.512", "Ni 8.586 2.023 6.359", "Al 7.150 0.001 6.174", "Ni 8.581 4.046 8.297", "Al 7.152 2.023 8.258", "Ni 8.584 6.068 10.273", "Al 7.150 4.046 10.302", "Ni 8.581 8.091 12.318", "Al 7.151 6.068 12.318", "Ni 8.571 10.114 14.365", "Al 7.150 8.087 14.339", "Ni 8.581 12.136 16.355", "Al 7.150 10.114 16.361", "Ni 8.587 14.159 18.301", "Al 7.165 12.168 18.512", "Ir 0.000 14.159 18.359"]}}, "clean_slab_r2SCAN": {"work_function_eV": 4.87, "largest_move_from_the_crystal's_sites_ang": 0.11}, "rigid_opening_with_guests_r2SCAN": {"columns": ["opening_ang", "energy_J_per_m2", "traction_GPa"], "rows": ["0 | 0.0 | -0.18", "0.25 | 0.33 | 22.4", "0.45 | 0.846 | 27.9", "0.51 | 1.013 | 28.0", "0.65 | 1.404 | 27.2", "0.9 | 2.037 | 22.9", "1.4 | 2.92 | 13.4", "2.2 | 3.477 | 3.64", "apart | 3.72 | –"]}, "rigid_opening_clean_r2SCAN": {"columns": ["opening_ang", "energy_J_per_m2", "traction_GPa"], "rows": ["0 | 0.0 | 0.17", "0.25 | 0.322 | 21.9", "0.45 | 0.831 | 27.7", "0.52 | 1.025 | 28.0", "0.65 | 1.386 | 27.3", "0.9 | 2.027 | 23.4", "1.4 | 2.935 | 13.7", "2.2 | 3.5 | 3.41", "apart | 3.744 | –"]}, "notes_on_the_results": {"doubts": ["A trial of moments didn't converge, so a lower magnetic state may have been missed."]}, "run_times": ["r²SCAN relaxation of the crystal, in VASP (2 atoms): 230 s on 16 vCPUs (AMD EPYC).", "a search of cuts and their faces on the learned potential PET-MAD (14 atoms): 77 s on 16 vCPUs (AMD EPYC).", "r²SCAN relaxation of a slab, in VASP (14 atoms): 1,736 s on 16 vCPUs (AMD EPYC).", "r²SCAN trial of moments, in VASP (14 atoms): 523 s on 16 vCPUs (AMD EPYC).", "r²SCAN relaxation of a slab, from a shake, in VASP (14 atoms): 1,610 s on 16 vCPUs (AMD EPYC).", "a search of faces in a wider cell on the learned potential PET-MAD (56 atoms): 253 s on 16 vCPUs (Intel Xeon).", "r²SCAN relaxation of a slab, in VASP, 3 runs (56 atoms): 1,291 to 5,850 s each on 32 vCPUs (AMD EPYC, Intel Xeon).", "r²SCAN trial of moments, in VASP, 3 runs (56 atoms): 4,127 to 6,474 s each on 32 vCPUs (AMD EPYC, Intel Xeon).", "r²SCAN relaxation of a slab, from a shake, in VASP (56 atoms): 6,139 s on 32 vCPUs (AMD EPYC).", "a search of a guest's sites on the learned potential PET-MAD (56 atoms): 82 s on 16 vCPUs (AMD EPYC).", "r²SCAN single point of the closed cell, in VASP, 3 runs (56 atoms): 1,421 to 3,743 s each on 32 vCPUs (AMD EPYC).", "r²SCAN single point of a slab, in VASP, 4 runs (56 atoms): 3,327 to 28,814 s each on 32 vCPUs (AMD EPYC).", "r²SCAN single point of a partly opened cut, in VASP, 14 runs (56 atoms): 2,170 to 10,158 s each on 32 vCPUs (AMD EPYC, Intel Xeon).", "PBEsol relaxation of the crystal, in VASP (2 atoms): 21 s on 16 vCPUs (AMD EPYC).", "PBEsol single point of the closed cell, in VASP, 2 runs (56 atoms): 3,093 to 3,449 s each on 32 vCPUs (Intel Xeon).", "PBEsol single point of a slab, in VASP, 4 runs (56 atoms): 1,531 to 4,121 s each on 32 vCPUs (AMD EPYC, Intel Xeon).", "PBEsol single point of a partly opened cut, in VASP, 2 runs (56 atoms): 1,914 to 4,040 s each on 32 vCPUs (AMD EPYC, Intel Xeon).", "RPBE relaxation of the crystal, in VASP (2 atoms): 35 s on 16 vCPUs (AMD EPYC).", "RPBE single point of the closed cell, in VASP, 2 runs (56 atoms): 1,835 to 4,416 s each on 32 vCPUs (AMD EPYC, Intel Xeon).", "RPBE single point of a slab, in VASP, 4 runs (56 atoms): 2,106 to 4,142 s each on 32 vCPUs (AMD EPYC, Intel Xeon).", "RPBE single point of a partly opened cut, in VASP, 2 runs (56 atoms): 2,249 to 8,122 s each on 32 vCPUs (AMD EPYC).", "r²SCAN+rVV10 single point of the closed cell, in VASP, 2 runs (56 atoms): 1,613 to 3,572 s each on 32 vCPUs (AMD EPYC, Intel Xeon).", "r²SCAN+rVV10 single point of a slab, in VASP, 4 runs (56 atoms): 2,456 to 5,356 s each on 32 vCPUs (AMD EPYC, Intel Xeon).", "r²SCAN+rVV10 single point of a partly opened cut, in VASP, 2 runs (56 atoms): 2,231 to 7,867 s each on 32 vCPUs (AMD EPYC).", "r²SCAN relaxation of the crystal with its guest, in VASP (56 atoms): 3,223 s on 32 vCPUs (AMD EPYC)."]}